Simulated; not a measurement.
{"series": "Adsorption of ZnEt2 on hydroxylated crystalline oxides", "what_changes": "the oxide", "about": "These values are gathered from the members' own records, and the series may have further members that aren't given here. A pair of members is compared in the methods that have both. The methods disagree on it if two put it in opposite orders, each by more than any stated margin, and it's otherwise too close to tell if one is within that margin. Signs are counted likewise. A percentage is null where the mean size is within the margin. Agreement between methods doesn't show that they're right.", "quantities": [{"quantity": "adsorption energy, in eV", "methods_and_checks": ["Plane-wave PAW DFT, with one adsorbate in a periodic slab's cell. A learned potential proposed the poses, r²SCAN+rVV10 relaxed the best, and the other functionals took its lowest structure, which they relaxed again on metals and left as it was elsewhere, so another form may be lower in them. Each value is for the lowest structure found in which the adsorbate stays whole, counted from the clean slab and the free adsorbate, and is negative for binding. A member that reacted in every start, or in effect in its lowest structure, is missing. Reactions weren't searched for and no barrier was calculated, so a member with no remark on a lower product may be only metastable too. Members can also differ in their cell, as each one's coverage shows, and unlike surfaces in their slab's thickness and in how fully they're ended."], "members": [{"member": "hydroxylated MgO(111), with 13.1 bridging OH per nm²", "note": "1.1 per nm²; Zn bonded to the surface's O at 2.12 Å; its class is unchecked against measurements", "r²SCAN+rVV10": -0.74, "rev-vdW-DF2": -0.48, "RPBE-D3": -0.81, "HSE06-D3": -0.89, "ωB97M-V": -0.74}, {"member": "hydroxylated α-Al₂O₃(0001), with 15.3 bridging OH per nm²", "note": "0.7 per nm²; Zn bonded to the surface's O at 2.16 Å; its class is unchecked against measurements", "r²SCAN+rVV10": -0.88, "rev-vdW-DF2": -0.64, "RPBE-D3": -0.87, "HSE06-D3": -0.95, "ωB97M-V": -0.9}, {"member": "hydroxylated anatase TiO₂(001), with 4.7 terminal OH per nm²", "note": "0.8 per nm²; Zn partly bonded to the surface's O at 2.51 Å; its class is unchecked against measurements", "r²SCAN+rVV10": -0.73, "rev-vdW-DF2": -0.5, "RPBE-D3": -0.65, "HSE06-D3": -0.77, "ωB97M-V": -0.69}, {"member": "hydroxylated wurtzite ZnO(0001), with 5.6 bridging OH per nm²", "note": "0.9 per nm²; Zn bonded to the surface's O at 1.91 Å, with 6 Zn–O bonds of the slab opened; the search also met a lower product of a reaction, at -1.90 eV in r²SCAN+rVV10; its class is unchecked against measurements", "r²SCAN+rVV10": -1.59, "rev-vdW-DF2": -1.1, "RPBE-D3": -1.33, "HSE06-D3": -1.61, "ωB97M-V": -1.42}, {"member": "hydroxylated β-Ga₂O₃(010), with 5.8 terminal OH and 5.8 bridging OH per nm²", "note": "0.7 per nm²; Zn partly bonded to the surface's O at 2.40 Å; counted from a metastable form of the clean slab; its class is unchecked against measurements", "r²SCAN+rVV10": -1.01, "rev-vdW-DF2": -0.71, "RPBE-D3": -0.89, "HSE06-D3": -0.92, "ωB97M-V": -1.0}, {"member": "hydroxylated bixbyite Y₂O₃(111), with 3.1 bridging OH per nm²", "note": "0.5 per nm²; Zn bonded to the surface's O at 2.03 Å; its class is unchecked against measurements", "r²SCAN+rVV10": -1.46, "rev-vdW-DF2": -1.04, "RPBE-D3": -1.03, "HSE06-D3": -1.58, "ωB97M-V": -1.44}, {"member": "hydroxylated monoclinic ZrO₂(-111), with 4.5 bridging OH per nm²", "note": "0.8 per nm²; Zn bonded to the surface's O at 2.07 Å, with 1 Zr–O bond of the slab opened; its class is unchecked against measurements", "r²SCAN+rVV10": -1.54, "rev-vdW-DF2": -1.06, "RPBE-D3": -1.0, "HSE06-D3": -1.72, "ωB97M-V": -1.56}, {"member": "hydroxylated bixbyite In₂O₃(111), with 3.4 bridging OH per nm²", "note": "0.6 per nm²; Zn bonded to the surface's O at 2.01 Å, with 1 In–O bond of the slab opened; the search also met a lower product of a reaction, at -1.71 eV in r²SCAN+rVV10; that product may have a partly filled band, so its energy may depend more than usual on the coverage; its class is unchecked against measurements; its own record has a doubt", "r²SCAN+rVV10": -1.21, "rev-vdW-DF2": -0.64, "RPBE-D3": -0.54, "HSE06-D3": -1.22, "ωB97M-V": -1.13}, {"member": "hydroxylated rutile SnO₂(110), with 4.7 terminal OH and 4.7 bridging OH per nm²", "note": "0.8 per nm²; no bond to the surface; the search also met a lower product of a reaction, at -1.04 eV in r²SCAN+rVV10; that product may have a partly filled band, so its energy may depend more than usual on the coverage; its class is unchecked against measurements; its own record has a doubt", "r²SCAN+rVV10": -0.7, "rev-vdW-DF2": -0.5, "RPBE-D3": -0.61, "HSE06-D3": -0.71}, {"member": "hydroxylated hexagonal La₂O₃(0001), with 10.0 OH per nm²", "note": "0.8 per nm²; Zn bonded to the surface's O at 2.11 Å; counted from a metastable form of the clean slab; its class is unchecked against measurements", "r²SCAN+rVV10": -1.28, "rev-vdW-DF2": -0.84, "RPBE-D3": -0.89, "HSE06-D3": -1.36, "ωB97M-V": -1.26}, {"member": "hydroxylated monoclinic HfO₂(-111), with 2.3 terminal OH and 2.3 bridging OH per nm²", "note": "0.8 per nm²; C bonded to the surface's Hf at 2.61 Å; its class is unchecked against measurements", "r²SCAN+rVV10": -1.6, "rev-vdW-DF2": -1.03, "RPBE-D3": -0.89, "HSE06-D3": -1.62, "ωB97M-V": -1.6}], "agreement": {"margin": 0.05, "all methods": {"on_each_member's_sign": {"agree": 11, "disagree": 0}, "on_each_pair's_order": {"agree": 34, "disagree": 9, "too_close_to_tell": 12}}, "rev-vdW-DF2 against r²SCAN+rVV10": {"on_each_member's_sign": {"agree": 11, "disagree": 0}, "on_each_pair's_order": {"agree": 45, "disagree": 1, "too_close_to_tell": 9}, "mean_difference": 0.382, "mean_absolute_difference_as_percent_of_the_mean_size": 33.0, "mean_absolute_difference_in_changes_between_members_as_percent_of_their_mean_size": 38.6}, "RPBE-D3 against r²SCAN+rVV10": {"on_each_member's_sign": {"agree": 11, "disagree": 0}, "on_each_pair's_order": {"agree": 36, "disagree": 7, "too_close_to_tell": 12}, "mean_difference": 0.294, "mean_absolute_difference_as_percent_of_the_mean_size": 26.5, "mean_absolute_difference_in_changes_between_members_as_percent_of_their_mean_size": 75.4}, "HSE06-D3 against r²SCAN+rVV10": {"on_each_member's_sign": {"agree": 11, "disagree": 0}, "on_each_pair's_order": {"agree": 45, "disagree": 1, "too_close_to_tell": 9}, "mean_difference": -0.0555, "mean_absolute_difference_as_percent_of_the_mean_size": 6.2, "mean_absolute_difference_in_changes_between_members_as_percent_of_their_mean_size": 20.5}, "ωB97M-V against r²SCAN+rVV10": {"on_each_member's_sign": {"agree": 10, "disagree": 0}, "on_each_pair's_order": {"agree": 40, "disagree": 0, "too_close_to_tell": 5}, "mean_difference": 0.03, "mean_absolute_difference_as_percent_of_the_mean_size": 3.2, "mean_absolute_difference_in_changes_between_members_as_percent_of_their_mean_size": 14.5}}}]}